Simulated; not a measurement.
{"reaction": "Ru(acac)3 + HI → Ru(acac)2I + Hacac", "what": "Protolysis in the gas: the I of HI takes the place of acac on Ru, and that leaves with its H.", "abbreviations": {"Hacac": "acetylacetone (enol), C5H8O2", "acac": "acetylacetonate, C5H7O2"}, "about": "One reaction of two uncharged molecules in the gas. The first is a precursor for atomic layer or chemical vapour deposition, a fragment of one or the product of its earlier exchanges, and the other a co-reactant, etchant, by-product or radical that it may meet. Such reactions run where doses overlap, and are only analogues of those on a surface. The reaction was listed by rule, so the same pair may react faster in another way, and its molecules may never have been made. Each is taken as a monomer, though some, such as BH3 and many of Al's, dimerise. Formulas show which atoms are joined, and no multiple bonds.", "method": {"program": "PySCF 2.15.1, in Gaussian basis sets with density fitting. Elements beyond Kr have scalar-relativistic core potentials, and lighter ones no relativity.", "search": "The learned potential OrbMol-v2 searched each molecule's shapes, conformers and spins. It sought the path from random guesses with the bonds half made, and by drawing the free molecules together, and followed each saddle down on both sides. Isomers of one complex are taken to interconvert freely.", "structures": "The lowest few forms of each molecule and the lowest path's saddles were relaxed in ωB97X-D3(BJ), in def2-TZVP with def2-SVP on C and H. So were that path's intermediates, and the reactants' complex and the deepest one where the potential binds them by over 34 kJ/mol, in one whole spin. That functional also gave the harmonic vibrations (by finite differences), the dipoles, the Mayer bond orders and the Hirshfeld charges, whose free atoms are spherical, spin-restricted Hartree–Fock ones.", "energies": "Single points on those structures in def2-TZVPD, with no counterpoise correction. ωB97M-V is the main method, and each molecule has the spin that is lowest in it. Open shells are unrestricted, and so is a singlet saddle, pair's complex or molecule with a partly filled d shell, where ωB97X-D3(BJ) finds that lower. Those states were tested for stability only in that functional, from which the others start. The d⁰ molecules of Cr, Ru and Os were tested too, unless a doubt says otherwise, but are taken as open shells only where all four functionals prefer that by 8 kJ/mol or more, since exact exchange favours it. Other singlet molecules are restricted and untested. r²SCAN has no exact exchange, and usually puts barriers too low. Spin–orbit coupling is left out, but for the levels of free O, OH and halogen atoms, which are from separate first-order PBE0 runs in our DFT code.", "thermal_terms": "Ideal gases at 1 bar, of rigid rotors with unscaled harmonic vibrations, each in one conformer. The entropy of modes under about 100 cm⁻¹ is damped by Grimme's formula. All the methods share these terms.", "rates": "Transition-state theory from the free reactants over each saddle, with Eckart's tunnelling. That is in series with their meeting, as hard spheres 5 Å across, and with the products' parting, by detailed balance with such a meeting (or for a single product, with its falling apart at kT/h). They're forward rates, in the limit of high pressure, with any complex in a steady state. An error of 10 kJ/mol changes one eightfold at 300 °C. The shared entropies' error can be tenfold too, and isn't in the spread."}, "known_errors": ["Against measurements on small molecules, ωB97M-V missed three of our five marks. Its reaction enthalpies are off by 7 kJ/mol on average (8%) in 27 cases with no transition metal, which passed, and by 20 (24%) in 14 with one, which missed. Its 16 rates of abstraction are off threefold on average, which passed. Its 12 other rates are off twentyfold, and their changes between like cases by 106%, which missed. The worst are its only two of transition metals: Ti(NMe2)4 with NH3 is ten million times too slow, for no known reason, and Fe(CO)4 with H2, which changes spin, 20,000 times too fast. Its 20 activation energies are off by 7 kJ/mol (42%), which missed. In that order CCSD(T), which lacks that Ti case, is off by 6%, 16%, elevenfold, eightfold and 21%. Four more cases have no calculated rate. Nearly all the rates are of silanes and germanes, and none is of Mo, W, Ru, Rh or Ir, nor of an exchange between centres, a silylation, an addition to an oxo or a transfer of O.", "In 47 random cases with a rate, most of them small, a separate search from other random starts gave one over ten times higher in 1 (2%), by 300,000 times, and over ten times lower in 2.", "DFT refines only the potential's lowest saddle for a stage, unless that fails. "], "molecules": {"Ru(acac)3": {"spin": "doublet", "reacting_bonds": ["Ru–O 2.00 Å, order 0.58; summed over that group's 2 donor atoms, 1.09"], "charges_e": ["Ru +0.57"], "dipole_D": 0.9, "symmetry_number": 2}, "HI": {"spin": "singlet", "reacting_bonds": ["H–I 1.61 Å, order 0.99"], "dipole_D": 0.51, "symmetry_number": 1}, "Ru(acac)2I": {"spin": "doublet", "reacting_bonds": ["Ru–I 2.54 Å, order 1.15"], "charges_e": ["Ru +0.51"], "dipole_D": 2.47, "symmetry_number": 1}, "Hacac": {"spin": "singlet", "reacting_bonds": ["H–O 1.01 Å, order 0.86"], "dipole_D": 3.23, "symmetry_number": 1}}, "reaction_enthalpy_at_298_K_kJ_mol": {"ωB97M-V": 47.7, "PW6B95-D3(BJ)": 29.4, "PBE0-D3(BJ)": 25.7, "r²SCAN-D4": 52.7, "range": "27.0 kJ/mol, 69% of their mean size", "signs": "agree"}, "of_which_zero_point_kJ_mol": 11.9, "reaction_entropy_at_298_K_J_mol_K": 50.9, "ωB97M-V_reaction_free_energy_at_1_bar_kJ_mol": {"100 °C": 28.4, "200 °C": 23.0, "300 °C": 17.8, "400 °C": 12.6}, "paths": [{"whole_spin": "doublet", "tries": 232, "path": "The lowest found. A lower one may exist.", "stages": [{"saddle_between": "the reactants' complex and the products' complex, by descents on the potential, whose saddle is like this one", "imaginary_mode_cm-1": "103i", "enthalpy_over_the_free_reactants_at_298_K_kJ_mol": {"ωB97M-V": 56.0, "PW6B95-D3(BJ)": 52.3, "PBE0-D3(BJ)": 52.6, "r²SCAN-D4": 54.2, "range": "3.7 kJ/mol, 7% of their mean size", "signs": "agree"}, "of_which_zero_point_kJ_mol": 15.9, "entropy_at_298_K_J_mol_K": -162.1, "parting": ["Ru–O 2.10 Å, order 0.37; summed over that group's 2 donor atoms, 0.55", "H–I 2.24 Å, order 0.24"], "forming": ["Ru–I 3.33 Å, order 0.36", "H–O 1.01 Å, order 0.79"], "charge_on_the_first_reactants_atoms_e": 0.33, "spin_on_them": 0.96, "structure_Å": "Ru 0.00 0.00 0.00; C 1.79 -3.08 2.33; H 1.94 -4.14 2.12; H 2.75 -2.62 2.60; H 1.11 -2.97 3.19; C 1.24 -2.33 1.15; O 0.78 -1.17 1.42; C 1.31 -2.91 -0.13; H 1.74 -3.91 -0.18; C 1.00 -2.31 -1.36; C 1.30 -3.03 -2.64; H 1.50 -4.10 -2.48; H 2.19 -2.56 -3.09; H 0.46 -2.91 -3.34; O 0.51 -1.14 -1.53; C -1.68 1.84 3.64; H -1.28 1.36 4.55; H -2.62 1.35 3.36; H -1.85 2.90 3.88; C -0.67 1.70 2.53; O -0.99 1.01 1.54; C 0.60 2.36 2.69; H 0.84 2.76 3.68; C 1.48 2.55 1.68; C 2.83 3.17 1.86; H 3.00 3.46 2.90; H 3.59 2.43 1.55; H 2.94 4.05 1.20; O 1.14 2.22 0.43; C -3.43 -2.32 -0.68; H -2.89 -3.28 -0.65; H -4.18 -2.35 -1.48; H -3.94 -2.20 0.29; C -2.44 -1.20 -0.85; O -1.56 -1.16 0.09; C -2.55 -0.33 -1.93; H -3.36 -0.51 -2.64; C -1.76 0.83 -2.14; C -2.06 1.74 -3.31; H -2.12 2.78 -2.95; H -1.23 1.68 -4.02; H -2.99 1.47 -3.82; O -0.80 1.20 -1.40; I 3.26 0.25 -0.61; H 1.96 1.99 -0.12"}], "lowest_complexes_found": [{"what": "the products' complex", "enthalpy_over_the_free_reactants_at_298_K_kJ_mol": {"ωB97M-V": -53.3, "PW6B95-D3(BJ)": -56.1, "PBE0-D3(BJ)": -61.8, "r²SCAN-D4": -52.1, "range": "9.7 kJ/mol, 17% of their mean size", "signs": "agree"}, "entropy_at_298_K_J_mol_K": -139.6, "parting": ["Ru–O 2.10 Å, order 0.25", "H–I 4.43 Å, order 0.00"], "forming": ["Ru–I 2.63 Å, order 1.00", "H–O 1.00 Å, order 0.90"], "charge_on_the_first_reactants_atoms_e": 0.18, "spin_on_them": 0.95}]}], "rates": {"°C": [100, 200, 300, 400], "log10_rate_constant_cm3_per_molecule_and_s": {"ωB97M-V": [-22.8, -21.0, -19.8, -19.0], "PW6B95-D3(BJ)": [-22.2, -20.6, -19.5, -18.7], "PBE0-D3(BJ)": [-22.3, -20.6, -19.5, -18.7], "r²SCAN-D4": [-22.5, -20.8, -19.6, -18.8], "range": [0.6, 0.4, 0.3, 0.3]}, "ωB97M-V_log10_chance_per_collision": [-13.1, -11.4, -10.2, -9.4], "ωB97M-V_limited_at_300_°C_by": "a saddle", "ωB97M-V_tunnelling_factor_at_the_highest_saddle": [1.0, 1.0, 1.0, 1.0]}, "run_times": ["search over shapes, conformers and spins, with the learned potential OrbMol-v2, 2 runs (30 to 43 atoms): 239 to 257 s each on 16 vCPUs (AMD EPYC).", "ωB97X-D3(BJ) relaxations and vibrations, and single points in four functionals, in PySCF (43 atoms): 23,946 s on 32 vCPUs (AMD EPYC).", "search over shapes, conformers and spins, with the learned potential OrbMol-v2, 2 runs (2 to 15 atoms): 7 to 67 s each on 4 vCPUs (AMD EPYC, Intel Xeon).", "ωB97X-D3(BJ) relaxations and vibrations, and single points in four functionals, in PySCF (2 atoms): 11 s on 4 vCPUs (AMD EPYC).", "ωB97X-D3(BJ) relaxations and vibrations, and single points in four functionals, in PySCF (30 atoms): 18,413 s on 16 vCPUs (AMD EPYC).", "ωB97X-D3(BJ) relaxations and vibrations, and single points in four functionals, in PySCF (15 atoms): 399 s on 8 vCPUs (AMD EPYC).", "search for a reaction's path, with the learned potential OrbMol-v2 (45 atoms): 3,581 s on 16 vCPUs (AMD EPYC).", "ωB97X-D3(BJ) saddle search and vibrations, and single points in four functionals, in PySCF (45 atoms): 46,545 s on 32 vCPUs (Intel Xeon).", "ωB97X-D3(BJ) relaxation of a complex, its vibrations, and single points in four functionals, in PySCF (45 atoms): 53,113 s on 32 vCPUs (Intel Xeon).", "search for a reaction's path, with the learned potential OrbMol-v2 (45 atoms): 3,546 s on 32 vCPUs (AMD EPYC)."]}